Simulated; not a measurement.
{"material": "Pmmn Cu₃Al(001) on P4mm BaTiO₃(100)", "family": "metals on semiconductors and insulators", "design": {"substrate": "BaTiO3", "film": "Cu3Al", "fit": 1}, "method": "One abrupt interface between two stoichiometric slabs in vacuum, at 0 K, with the film strained to the substrate. Indices are on the axes of each space group's standard setting. Each crystal was relaxed beforehand in r²SCAN+rVV10 in VASP. The learned potential PET-MAD ranked its faces and endings, and with D3 chose the arrangement, and but for magnetic metals and some other magnets set the film's thinning and inner displacements and each slab's far face, which DFT holds as they are. r²SCAN+rVV10 in our DFT code (PAW, 480 eV, dipole correction) relaxed up to 6 Å on each side of the interface, and the same atoms of each slab alone, for up to three pairs of endings. The values are those of the pair with the highest work of separation less the cost of its two cuts, which is the potential's less what the bare slabs gain in DFT. Band edges are those of the unstrained bulk crystals in HSE06, plus any spin–orbit shift from r²SCAN in VASP, lined up by the atoms' potentials in each slab's middle, and followed to the interface along any field there.", "check_against_measurements": {"summary": "The barriers were compared with published measurements on 249 pairs, whatever face was measured and with a pair's two barriers related by its measured gap, and were 0.45 eV off for electrons and 0.53 for holes (root mean square), with the largest misses on wide gaps. Their differences between two substrates under one metal beat predicting none, though for electrons only narrowly without the gaps of over 5 eV, but those between two metals on one substrate didn't: they were 0.44 eV off against 0.38, though 70% of those measured at 0.2 eV or more had the right sign. The works were compared with those of 62 pairs, mostly from liquid drops on ceramics or glass and then raised by 28% (the median by which the solid metals' calculated surface energies exceed their liquids' measured surface tensions), and were 0.76 J/m² too high on average, most of all on nitrides, SiC and diamond, and their differences were worse than predicting none (1.04 against 0.54 J/m²). The dipole is unchecked. Where two metals' barriers were calculated to differ by 0.65 eV or more, the measured difference was typically a third of that, so a ranking of metals is the calculation's, and may not hold in real contacts. The 25 electron barriers that were calculated at 0.6 eV or less, with 1.5 eV or more for holes, were 0.5 eV too low on average. About a fifth of the library was added after this comparison: most of its magnets, ordered alloys and semimetals, every crystal of over 24 atoms, and those with Pr, Nd or a noble gas. Eleven electron barriers with those metals, seven of them Cr's, were then 0.77 eV off, or 0.43 without Cr on BN, which was 2.2 eV too low. Three more were stopped unfinished.", "properties": {"electron barrier": {"bar": "missed, with an error in a change of substrate of 0.63 eV, against a bar of 0.40 and 1.31 for predicting no change", "least_change_taken_as_resolved": "0.65 eV"}, "hole barrier": {"bar": "missed, with an error in a change of substrate of 0.80 eV, against a bar of 0.40 and 1.71 for predicting no change", "least_change_taken_as_resolved": "0.8 eV"}}, "failed": {"a barrier's change between two metals on one substrate": "an error of 0.44 eV, against a bar of 0.40 and 0.38 for predicting no change", "work of separation": "an error in a change of 1.04 J/m², against a bar of 0.45 and 0.54 for predicting no change"}}, "known_limit": "Against measurements of liquid metals on crystals with a gap, this method's works of separation did worse than predicting no change. They are those of ideal, clean faces, and can be many times the measured ones, above all on diamond, SiC and nitrides.", "warnings": ["Nothing tests how far the two crystals would react in time, or whether this interface could be grown. Other faces, endings or oxygen contents can give very different values."], "caution": "Some of these results are doubtful; see the notes after them.", "substrate": {"formula": "BaTiO3", "space_group": "P4mm", "lattice_lengths_A": [3.976, 3.976, 4.038], "face": "(100)", "cells_in_the_ending": 1, "outer_planes_before_relaxing": "TiO₂, BaO at 2.0 Å", "on_the_relaxed_bare_face": "each element's outermost atom lies at a depth of 0.0 Å for O, 0.1 Å for Ti and 1.9 Å for Ba", "hse06_gap_eV": 3.28, "r2scan_rvv10_gap_without_spin_orbit_coupling_eV": 2.21, "spin_orbit_coupling_included": true, "bare_ionisation_energy_eV": 7.45, "bare_electron_affinity_eV": 4.17}, "film": {"formula": "Cu3Al", "space_group": "Pmmn", "lattice_lengths_A": [4.175, 5.096, 4.498], "face": "(001)", "cells_in_the_ending": 1, "outer_planes_before_relaxing": "CuAl, Cu₂ at 0.8 Å, Cu₂ at 2.2 Å", "on_the_relaxed_bare_face": "each element's outermost atom lies at a depth of 0.0 Å for Al and 0.1 Å for Cu", "note": "The lattice lengths are the unstrained crystal's, and the bare levels the strained film's.", "bare_work_function_eV": 4.57}, "fit": "3 cells of Cu₃Al(001) on 4 of BaTiO₃(100), with [100] along [001], in 64.2 Å² and 172 atoms; the film is strained by +4.0% and −3.3% in the plane and −0.7% along its normal", "values": {"electron_barrier_eV": 0.15, "hole_barrier_eV": 3.13, "work_of_separation_J_per_m2": 1.5, "shortest_distance_across_A": 1.86, "interface_dipole_eV": 0.25}, "standard_errors": {"electron_barrier_eV": 0.2, "hole_barrier_eV": 0.2, "interface_dipole_eV": 0.2}, "definitions": {"electron_barrier_eV": "The substrate's conduction edge less the Fermi level.", "hole_barrier_eV": "The Fermi level less the substrate's valence edge.", "work_of_separation_J_per_m2": "The energy to part the interface into two relaxed slabs, with the film still strained.", "shortest_distance_across_A": "The shortest distance between an atom of the substrate and one of the film.", "interface_dipole_eV": "How far joining raises the film's levels against the substrate's, from where a common vacuum level puts them.", "standard_errors": "Rough allowances for tied endings, a field in a slab, charge in r²SCAN's bands or a semimetal's gap on the k-mesh. They aren't statistical, and leave out the method's own error."}, "search": ["the learned potential PET-MAD, with D3's dispersion, relaxed 32 placings of 4 pairs of endings, and has a work of separation of 1.84 J/m² for this one", "BaTiO₃ ends, before relaxing and in one cell of its face, in TiO₂, BaO at 2.0 Å", "Cu₃Al ends, before relaxing and in one cell of its face, in CuAl, Cu₂ at 0.8 Å, Cu₂ at 2.2 Å"], "other_endings": ["in the same DFT with Cu₃Al ending in Cu₂, CuAl at 0.8 Å, CuAl at 2.3 Å, which ranks 0.20 J/m² behind: electron barrier 0.24 eV, hole barrier 3.05 eV, dipole +0.48 eV and work of separation 1.29 J/m², with a bare work function of 4.89 eV for Cu₃Al and Al–O nearest across (its joined cell's furthest atom, of Al, moved 0.74 Å; less sure, for charge in r²SCAN's own bands)", "in the same DFT with BaTiO₃ ending in BaO, TiO₂ at 2.0 Å, which ranks 0.27 J/m² behind: electron barrier 0.33 eV, hole barrier 2.96 eV, dipole +3.70 eV and work of separation 1.22 J/m², with a bare ionisation energy of 3.83 eV for BaTiO₃ and Al–O nearest across (its joined cell's furthest atom, of Al, moved 0.49 Å; less sure, for charge in r²SCAN's own bands)"], "bonding": "shortest distance across 1.86 Å (Al–O, the film's atom first); contacts within 1.17 times their covalent radii and 0.7 Å of both atoms' shortest: Al–O 7.8 per nm² at 1.86–2.01 Å, Cu–O 3.1 per nm² at 2.14 Å, Cu–Ti 10.9 per nm² at 2.85–3.41 Å", "structure": {"cell_A": [[0.0, 4.038, 0.0], [-15.905, 0.0, 0.0], [0.0, 0.0, 44.8]], "symbols": "Ba O Ti O O Ba O Ti O O Ba O Ti O O Ba O Ti O O Ba O Ti O O Ba O Ti O O Ba O Ti O O Ba O Ti O O Ba O Ti O O Ba O Ti O O Ba O Ti O O Ba O Ti O O Ba O Ti O O Ba O Ti O O Ba O Ti O O Ba O Ti O O Ba O Ti O O Ba O Ti O O Ba O Ti O O Ba O Ti O O Al Cu Cu Cu Cu Cu Cu Al Al Cu Cu Cu Cu Cu Cu Al Al Cu Cu Cu Cu Cu Cu Al Al Cu Cu Cu Cu Cu Cu Al Al Cu Cu Cu Cu Cu Cu Al Al Cu Cu Cu Cu Cu Cu Al Al Cu Cu Cu Cu Cu Cu Al Al Cu Cu Cu Cu Cu Cu Al Al Cu Cu Cu Cu Cu Cu Al", "substrate_atoms": 100, "positions_from_the_learned_potential_A": [[-11.92, 0.02, 6.75], [-9.95, 1.97, 6.71], [-9.92, 2.07, 8.6], [-9.94, 3.97, 8.61], [-11.94, 1.98, 8.62], [-11.92, 0.01, 10.66], [-9.94, 1.97, 10.65], [-9.94, 2.09, 12.62], [-9.94, 3.95, 12.62], [-11.93, 1.97, 12.62], [-11.93, 0.01, 14.61], [-9.94, 1.97, 14.61], [-9.94, 2.09, 16.59], [-9.94, 3.95, 16.59], [-11.93, 1.97, 16.59], [-11.93, 0.01, 18.58], [-9.94, 1.97, 18.58], [-9.93, 2.06, 20.48], [-9.94, 3.96, 20.58], [-11.93, 1.97, 20.56], [-11.93, 4.02, 22.42], [-10.06, 1.99, 22.68], [-9.83, 2.0, 24.54], [-10.29, 4.0, 24.71], [-11.91, 1.97, 25.2], [-7.94, 0.02, 6.75], [-5.97, 1.97, 6.71], [-5.95, 2.07, 8.6], [-5.97, 3.97, 8.61], [-7.96, 1.98, 8.62], [-7.95, 0.01, 10.66], [-5.97, 1.97, 10.65], [-5.96, 2.09, 12.62], [-5.96, 3.95, 12.62], [-7.95, 1.97, 12.62], [-7.95, 0.01, 14.61], [-5.96, 1.97, 14.61], [-5.96, 2.09, 16.59], [-5.96, 3.95, 16.59], [-7.95, 1.97, 16.59], [-7.95, 0.01, 18.58], [-5.96, 1.97, 18.58], [-5.95, 2.07, 20.55], [-5.98, 3.96, 20.58], [-8.0, 1.97, 20.6], [-7.93, 4.02, 22.54], [-5.99, 1.98, 22.55], [-5.91, 2.0, 24.55], [-6.08, 4.01, 24.62], [-8.04, 2.0, 24.47], [-3.97, 0.02, 6.75], [-2.0, 1.97, 6.71], [-1.97, 2.07, 8.6], [-1.99, 3.97, 8.61], [-3.98, 1.98, 8.62], [-3.97, 0.01, 10.66], [-1.99, 1.97, 10.65], [-1.99, 2.09, 12.62], [-1.99, 3.95, 12.62], [-3.98, 1.97, 12.62], [-3.98, 0.01, 14.61], [-1.99, 1.97, 14.61], [-1.99, 2.09, 16.59], [-1.99, 3.95, 16.59], [-3.98, 1.97, 16.59], [-3.98, 0.01, 18.58], [-1.99, 1.97, 18.58], [-2.0, 2.07, 20.54], [-1.97, 3.95, 20.59], [-3.97, 1.98, 20.59], [-3.99, 4.02, 22.54], [-1.95, 1.98, 22.56], [-2.1, 1.99, 24.54], [-1.87, 4.02, 24.61], [-3.97, 2.0, 24.44], [-15.9, 0.02, 6.75], [-13.92, 1.97, 6.71], [-13.9, 2.07, 8.6], [-13.92, 3.97, 8.61], [-0.01, 1.98, 8.62], [-15.9, 0.01, 10.66], [-13.92, 1.97, 10.65], [-13.92, 2.09, 12.62], [-13.92, 3.95, 12.62], [0.0, 1.97, 12.62], [0.0, 0.01, 14.61], [-13.92, 1.97, 14.61], [-13.92, 2.09, 16.59], [-13.92, 3.95, 16.59], [0.0, 1.97, 16.59], [0.0, 0.01, 18.58], [-13.92, 1.97, 18.58], [-13.93, 2.06, 20.49], [-13.92, 3.96, 20.58], [-15.86, 1.97, 20.6], [-0.02, 4.02, 22.55], [-13.79, 1.99, 22.68], [-14.01, 1.99, 24.54], [-13.54, 4.0, 24.71], [-15.79, 2.0, 24.49], [-14.57, 2.0, 38.09], [-11.91, 2.0, 38.04], [-13.24, 4.02, 37.49], [-10.59, 4.02, 37.49], [-13.24, 2.0, 35.92], [-10.59, 2.0, 35.92], [-14.57, 4.02, 35.28], [-11.91, 4.02, 35.27], [-14.57, 2.0, 33.74], [-11.91, 2.0, 33.75], [-13.24, 4.02, 33.07], [-10.59, 4.02, 33.07], [-13.24, 2.0, 31.58], [-10.59, 2.0, 31.58], [-14.56, 4.02, 30.85], [-11.92, 4.02, 30.93], [-14.56, 2.0, 29.33], [-11.91, 2.0, 29.44], [-13.16, 4.02, 28.68], [-10.66, 4.02, 28.68], [-13.21, 2.0, 27.27], [-10.62, 2.01, 27.27], [-14.51, 4.02, 26.62], [-11.92, 0.01, 25.77], [-9.26, 2.0, 38.09], [-6.61, 2.0, 38.04], [-7.93, 4.02, 37.49], [-5.29, 4.02, 37.49], [-7.94, 2.0, 35.92], [-5.28, 2.0, 35.92], [-9.26, 4.02, 35.28], [-6.61, 4.02, 35.27], [-9.26, 2.0, 33.74], [-6.61, 2.0, 33.75], [-7.94, 4.02, 33.07], [-5.28, 4.02, 33.07], [-7.93, 2.0, 31.58], [-5.29, 2.0, 31.58], [-9.26, 4.02, 30.86], [-6.64, 4.02, 30.91], [-9.26, 2.0, 29.34], [-6.66, 2.0, 29.41], [-7.95, 4.02, 28.62], [-5.33, 4.02, 28.78], [-7.95, 2.0, 27.04], [-5.38, 2.0, 27.25], [-9.32, 4.02, 26.61], [-6.55, 4.02, 26.46], [-3.96, 2.0, 38.09], [-1.31, 2.0, 38.04], [-2.63, 4.02, 37.49], [-15.89, 4.02, 37.49], [-2.64, 2.0, 35.92], [-15.89, 2.0, 35.92], [-3.96, 4.02, 35.28], [-1.31, 4.02, 35.27], [-3.96, 2.0, 33.74], [-1.31, 2.0, 33.75], [-2.64, 4.02, 33.07], [-15.89, 4.02, 33.07], [-2.63, 2.0, 31.58], [-15.89, 2.0, 31.58], [-3.96, 4.02, 30.92], [-1.29, 4.02, 30.92], [-3.96, 2.0, 29.38], [-1.26, 2.0, 29.41], [-2.59, 4.02, 28.78], [-15.89, 4.02, 28.62], [-2.54, 2.0, 27.25], [-15.88, 2.0, 27.03], [-3.96, 4.02, 26.79], [-1.38, 4.01, 26.45]], "relaxed_positions_A": [[-11.92, 0.02, 6.75], [-9.95, 1.97, 6.71], [-9.92, 2.07, 8.6], [-9.94, 3.97, 8.61], [-11.94, 1.98, 8.62], [-11.92, 0.01, 10.66], [-9.94, 1.97, 10.65], [-9.94, 2.09, 12.62], [-9.94, 3.95, 12.62], [-11.93, 1.97, 12.62], [-11.93, 0.01, 14.61], [-9.94, 1.97, 14.61], [-9.94, 2.09, 16.59], [-9.94, 3.95, 16.59], [-11.93, 1.97, 16.59], [-11.93, 0.01, 18.58], [-9.94, 1.97, 18.58], [-9.94, 2.08, 20.54], [-9.93, 3.95, 20.58], [-11.92, 1.97, 20.55], [-11.93, 4.03, 22.46], [-10.0, 1.97, 22.59], [-9.85, 2.03, 24.53], [-10.25, 3.96, 24.7], [-11.94, 1.82, 24.69], [-7.94, 0.02, 6.75], [-5.97, 1.97, 6.71], [-5.95, 2.07, 8.6], [-5.97, 3.97, 8.61], [-7.96, 1.98, 8.62], [-7.95, 0.01, 10.66], [-5.97, 1.97, 10.65], [-5.96, 2.09, 12.62], [-5.96, 3.95, 12.62], [-7.95, 1.97, 12.62], [-7.95, 0.01, 14.61], [-5.96, 1.97, 14.61], [-5.96, 2.09, 16.59], [-5.96, 3.95, 16.59], [-7.95, 1.97, 16.59], [-7.95, 0.01, 18.58], [-5.96, 1.97, 18.58], [-5.97, 2.08, 20.55], [-5.96, 3.96, 20.6], [-7.95, 1.97, 20.59], [-7.95, 4.03, 22.56], [-5.96, 1.99, 22.6], [-5.86, 2.01, 24.53], [-6.11, 4.02, 24.68], [-8.05, 2.0, 24.46], [-3.97, 0.02, 6.75], [-2.0, 1.97, 6.71], [-1.97, 2.07, 8.6], [-1.99, 3.97, 8.61], [-3.98, 1.98, 8.62], [-3.97, 0.01, 10.66], [-1.99, 1.97, 10.65], [-1.99, 2.09, 12.62], [-1.99, 3.95, 12.62], [-3.98, 1.97, 12.62], [-3.98, 0.01, 14.61], [-1.99, 1.97, 14.61], [-1.99, 2.09, 16.59], [-1.99, 3.95, 16.59], [-3.98, 1.97, 16.59], [-3.98, 0.01, 18.58], [-1.99, 1.97, 18.58], [-2.0, 2.07, 20.55], [-1.99, 3.96, 20.6], [-3.97, 1.97, 20.59], [-3.97, 4.03, 22.55], [-1.98, 1.99, 22.6], [-2.04, 2.01, 24.53], [-1.84, 4.02, 24.67], [-3.97, 2.0, 24.5], [-15.9, 0.02, 6.75], [-13.92, 1.97, 6.71], [-13.9, 2.07, 8.6], [-13.92, 3.97, 8.61], [-0.01, 1.98, 8.62], [-15.9, 0.01, 10.66], [-13.92, 1.97, 10.65], [-13.92, 2.09, 12.62], [-13.92, 3.95, 12.62], [0.0, 1.97, 12.62], [0.0, 0.01, 14.61], [-13.92, 1.97, 14.61], [-13.92, 2.09, 16.59], [-13.92, 3.95, 16.59], [0.0, 1.97, 16.59], [0.0, 0.01, 18.58], [-13.92, 1.97, 18.58], [-13.93, 2.07, 20.54], [-13.92, 3.95, 20.58], [-15.89, 1.97, 20.58], [-0.0, 4.03, 22.54], [-13.86, 1.97, 22.59], [-14.01, 2.03, 24.53], [-13.62, 3.95, 24.7], [-15.82, 2.0, 24.45], [-14.58, 2.03, 38.28], [-11.93, 2.03, 38.23], [-13.25, 4.05, 37.68], [-10.61, 4.05, 37.68], [-13.26, 2.03, 36.11], [-10.6, 2.03, 36.11], [-14.58, 4.05, 35.48], [-11.93, 4.05, 35.46], [-14.59, 2.04, 33.93], [-11.93, 2.04, 33.94], [-13.26, 4.05, 33.27], [-10.6, 4.06, 33.27], [-13.26, 2.04, 31.78], [-10.61, 2.03, 31.78], [-14.58, 4.06, 31.03], [-11.93, 4.06, 31.05], [-14.57, 2.04, 29.5], [-11.93, 2.04, 29.57], [-13.2, 4.06, 28.79], [-10.67, 4.06, 28.79], [-13.19, 2.04, 27.34], [-10.68, 2.04, 27.34], [-14.5, 4.06, 26.65], [-11.93, 0.28, 25.73], [-9.28, 2.03, 38.28], [-6.63, 2.03, 38.23], [-7.95, 4.05, 37.68], [-5.31, 4.05, 37.68], [-7.96, 2.03, 36.11], [-5.3, 2.03, 36.11], [-9.28, 4.05, 35.48], [-6.63, 4.05, 35.46], [-9.28, 2.04, 33.93], [-6.63, 2.04, 33.94], [-7.96, 4.05, 33.27], [-5.3, 4.06, 33.27], [-7.95, 2.04, 31.78], [-5.31, 2.03, 31.78], [-9.29, 4.05, 31.03], [-6.66, 4.05, 31.05], [-9.3, 2.04, 29.5], [-6.71, 2.03, 29.56], [-8.0, 4.05, 28.71], [-5.39, 4.04, 28.88], [-8.03, 2.03, 27.2], [-5.5, 2.02, 27.36], [-9.37, 4.06, 26.65], [-6.59, 4.04, 26.5], [-3.98, 2.03, 38.28], [-1.33, 2.03, 38.23], [-2.65, 4.05, 37.68], [-15.91, 4.05, 37.68], [-2.66, 2.03, 36.11], [-15.91, 2.03, 36.11], [-3.98, 4.05, 35.48], [-1.33, 4.05, 35.46], [-3.98, 2.04, 33.93], [-1.33, 2.04, 33.94], [-2.66, 4.05, 33.27], [-15.91, 4.06, 33.27], [-2.65, 2.04, 31.78], [-15.91, 2.03, 31.78], [-3.98, 4.05, 31.04], [-1.3, 4.05, 31.05], [-3.98, 2.03, 29.46], [-1.26, 2.03, 29.56], [-2.57, 4.04, 28.88], [-15.87, 4.05, 28.71], [-2.47, 2.02, 27.36], [-15.83, 2.04, 27.2], [-3.98, 4.04, 26.94], [-1.37, 4.04, 26.5]], "largest_force_eV_per_A": 0.059}, "notes_on_the_results": {"warnings": ["The Fermi level has reached r²SCAN's own conduction band, whose carriers hold it back, so the barriers are less sure. The edges are read just behind the relaxed atoms."]}, "run_times": ["structure search with the learned potential PET-MAD and D3 (172 atoms): 373 s on 16 vCPUs (AMD EPYC).", "r²SCAN+rVV10 potentials and edges of a bulk crystal in our DFT code (5 atoms): 7 s on 16 vCPUs (Intel Xeon).", "HSE06 band edges of a bulk crystal in our DFT code (5 atoms): 14 s on 16 vCPUs (Intel Xeon).", "r²SCAN+rVV10 relaxation of a slab in our DFT code, 7 runs (72 to 172 atoms): 56 to 2,363 s each on 16 vCPUs (AMD EPYC, Intel Xeon).", "r²SCAN+rVV10 single point of a slab in our DFT code, 7 runs (72 to 172 atoms): 51 to 625 s each on 16 vCPUs (AMD EPYC, Intel Xeon)."]}